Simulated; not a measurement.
{"material": "I4₁md NbP(001) on Fm-3m YN(100)", "family": "metals on semiconductors and insulators", "design": {"substrate": "YN", "film": "NbP", "fit": 1}, "method": "One abrupt interface between two stoichiometric slabs in vacuum, at 0 K, with the film strained to the substrate. The bulk runs that line the slabs up are on that build too, but HSE06's edges are from an earlier one, and keep the places that they have there against the middle of r²SCAN+rVV10's gap. Indices are on the axes of each space group's standard setting. Each crystal was relaxed beforehand in r²SCAN+rVV10 in VASP. The learned potential PET-MAD ranked its faces and endings, and with D3 chose the arrangement, and but for magnetic metals and some other magnets set the film's thinning and inner displacements and each slab's far face, which DFT holds as they are. On earlier builds of our DFT code (PAW, 480 eV, dipole correction), r²SCAN+rVV10 first relaxed up to 6 Å on each side of the interface, and the same atoms of each slab alone, for up to three pairs of endings. The reported pair is the one that then had the highest work of separation less the cost of its two cuts, which is the potential's less what the bare slabs gain in DFT. The (001) of NbP is cut with its metal outermost. Wherever its bare slab's outer plane isn't yet wholly of P, the method starts that slab again with its outer bilayer slid and turned over, so that each Nb lies over an atom of P in the next bilayer, and each P over one of Nb. The film is then joined to the substrate again. PET-MAD, with D3, tries 48 placings of the two relaxed slabs as rigid bodies, and r²SCAN+rVV10 relaxes the best. That cell ends 1.33 J/m² above the first, so the first is reported. In the reported joined cell, NbP's outer plane is still wholly of Nb. The other bare slab is the search's own, and may not be its lowest. Band edges are those of the unstrained bulk crystals in HSE06, plus any spin–orbit shift, lined up by the atoms' potentials in each slab's middle, and followed to the interface along any field there. The spin–orbit shifts of YN are from r²SCAN in VASP.", "check_against_measurements": {"summary": "The barriers were compared with published measurements on 249 pairs, whatever face was measured and with a pair's two barriers related by its measured gap, and were 0.45 eV off for electrons and 0.53 for holes (root mean square), with the largest misses on wide gaps. Their differences between two substrates under one metal beat predicting none, though for electrons only narrowly without the gaps of over 5 eV, but those between two metals on one substrate didn't: they were 0.44 eV off against 0.38, though 70% of those measured at 0.2 eV or more had the right sign. The works were compared with those of 62 pairs, mostly from liquid drops on ceramics or glass and then raised by 28% (the median by which the solid metals' calculated surface energies exceed their liquids' measured surface tensions), and were 0.76 J/m² too high on average, most of all on nitrides, SiC and diamond, and their differences were worse than predicting none (1.04 against 0.54 J/m²). The dipole is unchecked. Where two metals' barriers were calculated to differ by 0.65 eV or more, the measured difference was typically a third of that, so a ranking of metals is the calculation's, and may not hold in real contacts. The 25 electron barriers that were calculated at 0.6 eV or less, with 1.5 eV or more for holes, were 0.5 eV too low on average. About a fifth of the library was added after this comparison: most of its magnets, ordered alloys and semimetals, every crystal of over 24 atoms, and those with Pr, Nd or a noble gas. Eleven electron barriers with those metals, seven of them Cr's, were then 0.77 eV off, or 0.43 without Cr on BN, which was 2.2 eV too low. Three more were stopped unfinished.", "properties": {"electron barrier": {"bar": "missed, with an error in a change of substrate of 0.63 eV, against a bar of 0.40 and 1.31 for predicting no change", "least_change_taken_as_resolved": "0.65 eV"}, "hole barrier": {"bar": "missed, with an error in a change of substrate of 0.80 eV, against a bar of 0.40 and 1.71 for predicting no change", "least_change_taken_as_resolved": "0.8 eV"}}, "failed": {"a barrier's change between two metals on one substrate": "an error of 0.44 eV, against a bar of 0.40 and 0.38 for predicting no change", "work of separation": "an error in a change of 1.04 J/m², against a bar of 0.45 and 0.54 for predicting no change"}}, "known_limit": "Against measurements of liquid metals on crystals with a gap, this method's works of separation did worse than predicting no change. They are those of ideal, clean faces, and can be many times the measured ones, above all on diamond, SiC and nitrides. Our DFT code often warns that a k-mesh, which is shifted off Γ, lacks the crystal's symmetry. For 107 bulk crystals with that warning, the HSE06 gaps were within 0.1 eV of VASP's. Its effect on the slabs is untested.", "warnings": ["Nothing tests how far the two crystals would react in time, or whether this interface could be grown. Other faces, endings or oxygen contents can give very different values."], "caution": "Some of these results are doubtful; see the notes after them.", "substrate": {"formula": "YN", "space_group": "Fm-3m", "lattice_lengths_A": [4.887, 4.887, 4.887], "face": "(100)", "cells_in_the_ending": 1, "outer_planes_before_relaxing": "YN, YN at 2.4 Å", "on_the_relaxed_bare_face": "each element's outermost atom lies at a depth of 0.0 Å for Y and 0.0 Å for N", "hse06_gap_eV": 1.06, "r2scan_rvv10_gap_without_spin_orbit_coupling_eV": 0.55, "spin_orbit_coupling_included": true, "bare_ionisation_energy_eV": 3.98, "bare_electron_affinity_eV": 2.92}, "film": {"formula": "NbP", "space_group": "I4_1md", "lattice_lengths_A": [3.334, 3.334, 11.399], "face": "(001)", "cells_in_the_ending": 1, "outer_planes_before_relaxing": "Nb, P at 0.9 Å, Nb at 2.8 Å", "on_the_relaxed_bare_face": "each element's outermost atom lies at a depth of 0.0 Å for P and 0.8 Å for Nb", "note": "The lattice lengths are the unstrained crystal's, and the bare levels the strained film's.", "bare_work_function_eV": 4.62}, "fit": "1 cell of NbP(001) on 1 of YN(100), with [100] along [011], in 11.9 Å² and 30 atoms; the film is strained by +3.6% and +3.6% in the plane and −3.1% along its normal", "values": {"electron_barrier_eV": 0.21, "hole_barrier_eV": 0.86, "work_of_separation_J_per_m2": 2.49, "shortest_distance_across_A": 2.12, "interface_dipole_eV": 1.49}, "standard_errors": {}, "definitions": {"electron_barrier_eV": "The substrate's conduction edge less the Fermi level.", "hole_barrier_eV": "The Fermi level less the substrate's valence edge.", "work_of_separation_J_per_m2": "The energy to part the interface into two relaxed slabs, with the film still strained.", "shortest_distance_across_A": "The shortest distance between an atom of the substrate and one of the film.", "interface_dipole_eV": "How far joining raises the film's levels against the substrate's, from where a common vacuum level puts them."}, "search": ["the learned potential PET-MAD, with D3's dispersion, relaxed 32 placings, and has a work of separation of 4.07 J/m² for this one, against its own bare slabs", "YN ends, before relaxing and in one cell of its face, in YN, YN at 2.4 Å", "NbP ends, before relaxing and in one cell of its face, in Nb, P at 0.9 Å, Nb at 2.8 Å"], "other_endings": [], "bonding": "shortest distance across 2.12 Å (Nb–N, the film's atom first); contacts within 1.17 times their covalent radii and 0.7 Å of both atoms' shortest: Nb–N 8.4 per nm² at 2.12 Å, P–Y 8.4 per nm² at 2.92 Å", "structure": {"cell_A": [[3.455, 0.0, 0.0], [0.0, 3.455, 0.0], [0.0, 0.0, 50.4]], "symbols": "Y N Y N Y N Y N Y N Y N Y N Y N Y N Y N P Nb P Nb P Nb P Nb P Nb", "substrate_atoms": 20, "positions_from_the_learned_potential_A": [[1.73, 1.73, 7.3], [3.45, 3.45, 7.34], [0.0, 0.0, 9.68], [1.72, 1.73, 9.66], [1.73, 1.73, 12.13], [3.46, -0.0, 12.13], [3.46, 3.46, 14.58], [1.73, 1.73, 14.58], [1.73, 1.73, 17.02], [-0.0, 3.46, 17.02], [0.0, 0.0, 19.46], [1.73, 1.73, 19.46], [1.73, 1.73, 21.91], [3.46, -0.0, 21.91], [0.0, 0.0, 24.35], [1.73, 1.73, 24.35], [1.73, 1.73, 26.77], [3.45, 3.46, 26.81], [0.0, 0.0, 29.19], [1.73, 1.73, 29.24], [0.02, 3.45, 43.1], [1.75, 1.72, 42.3], [0.02, 1.72, 40.38], [1.75, 3.45, 39.47], [1.74, 1.73, 37.61], [0.01, 3.45, 36.72], [1.73, 3.45, 34.85], [0.01, 1.73, 33.97], [0.0, 3.45, 32.06], [1.73, 1.73, 31.36]], "relaxed_positions_A": [[1.73, 1.73, 7.3], [3.45, 3.45, 7.34], [0.0, 0.0, 9.68], [1.72, 1.73, 9.66], [1.73, 1.73, 12.13], [3.46, 0.0, 12.13], [3.46, 3.46, 14.58], [1.73, 1.73, 14.58], [1.73, 1.73, 17.02], [0.0, 3.46, 17.02], [0.0, 0.0, 19.46], [1.73, 1.73, 19.46], [1.73, 1.73, 21.91], [3.46, 0.0, 21.91], [0.0, 0.0, 24.35], [1.73, 1.73, 24.35], [1.73, 1.73, 26.77], [3.46, 3.46, 26.79], [0.0, -0.0, 29.19], [1.73, 1.73, 29.22], [0.01, 3.45, 43.2], [1.74, 1.72, 42.4], [0.01, 1.73, 40.48], [1.74, 3.45, 39.56], [1.73, 1.73, 37.71], [0.0, 3.45, 36.82], [1.73, 3.45, 34.93], [0.0, 1.73, 34.05], [0.0, 3.45, 32.11], [1.73, 1.73, 31.34]], "largest_force_eV_per_A": 0.054}, "notes_on_the_results": {"warnings": ["Alone, the slab of NbP has rearranged, moving an atom of Nb by 2.0 Å. Its bare levels are that slab's, and the work is measured against it.", "The new slab is one more start, and not a search of the face's reconstructions, and the second joined cell is one more placing. A lower joined cell would have a higher work, and could have another line-up and dipole. The comparison with measurements had each search's own bare slabs and joined cell, so it doesn't test a work that is found this way."]}, "run_times": ["structure search with the learned potential PET-MAD and D3 (30 atoms): 78 s on 16 vCPUs (AMD EPYC).", "r²SCAN+rVV10 potentials and edges of a bulk crystal in our DFT code (2 atoms): 4 s on 16 vCPUs (AMD EPYC).", "HSE06 band edges of a bulk crystal in our DFT code (2 atoms): 5 s on 16 vCPUs (AMD EPYC).", "r²SCAN+rVV10 relaxation of a slab in our DFT code, 3 runs (10 to 30 atoms): 26 to 128 s each on 16 vCPUs (Intel Xeon).", "r²SCAN+rVV10 single point of a slab in our DFT code, 3 runs (10 to 30 atoms): 11 to 92 s each on 16 vCPUs (Intel Xeon).", "r²SCAN+rVV10 single point of a slab in our DFT code, 5 runs (10 to 30 atoms): 22 to 147 s each on 8 vCPUs (AMD EPYC, Intel Xeon).", "potentials and band edges of a bulk crystal in our DFT code, in r²SCAN+rVV10 (2 atoms): 9 s on 16 vCPUs (Intel Xeon).", "r²SCAN+rVV10 relaxation of a slab in our DFT code, 2 runs (10 to 30 atoms): 37 to 110 s each on 8 vCPUs (AMD EPYC, Intel Xeon).", "search of a film's placings with the learned potential PET-MAD and D3 (30 atoms): 37 s on 16 vCPUs (Intel Xeon).", "HSE06 band edges of YN, at listed points and over the zone, in our DFT code (2 atoms): 8 s on 16 vCPUs (Intel Xeon)."]}